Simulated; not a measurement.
{"formula": "KRaSiO3(OH)", "space_group": "P2_1", "property": "band gap", "method": {"name": "HSE06, without phonons or spin–orbit coupling, but for the values that name the coupling", "program": "dft", "known_error": "In our tests on crystals other than halides to which it gave 4 to 6 eV, HSE06 missed 14 measured band gaps by 0.4 eV on average, nearly always too narrow, and 28 edges of absorption by as much, either way."}, "notes": ["The change that spin–orbit coupling makes to the gap is from HSE06 made self-consistent with it.", "Coordinates of k are in the reciprocal axes of the conventional cell.", "The remaining notes are on the crystal's structure and ground state.", "Nearly all the compounds of Ra from which the hull is built are copies of like elements' compounds, so a missing competing phase is likelier than usual."], "structure": {"cell": {"a": 5.974, "b": 8.271, "c": 5.876, "beta": 118.66}, "sites": [["K", "2a", 0.1941, 0, 0.3745], ["Ra", "2a", 0.4928, 0.7445, 0.026], ["H", "2a", 0.0706, 0.7069, 0.4881], ["Si", "2a", 0.1196, 0.4752, 0.2915], ["O", "2a", 0.143, 0.3213, 0.4757], ["O", "2a", 0.1764, 0.0053, 0.9211], ["O", "2a", 0.212, 0.6434, 0.4864], ["O", "2a", 0.3107, 0.4683, 0.1695]], "relaxed_in": "r²SCAN", "starting_structure": "a guess, made by putting other elements into another crystal's structure, with its cell estimated from like compounds, by learned potentials and a fit to DFT's volumes"}, "values": {"band_gap_eV": 5.39, "gap_type": "direct", "valence_top_at": "Γ", "conduction_bottom_at": "Γ", "least_direct_gap_eV": 5.39, "band_gap_with_spin_orbit_eV": 5.33, "gap_type_with_spin_orbit": "indirect, but nearly direct", "least_direct_gap_with_spin_orbit_eV": 5.35}, "ground_state": {"method": "r²SCAN", "program": "dft", "energy_above_hull_meV_per_atom": 25, "band_gap_eV": 4.38, "band_gap_with_spin_orbit_eV": 4.34, "magnetic_order": "none"}, "notes_on_the_results": {"notes": ["The valence bands are as high at a point near k = (0.11, 0, 0.04), to within 0.01 eV."]}, "run_times": {"this_property": ["HSE06 single point with band energies, 2 runs (16 atoms): 17 s (18 k-points, bands at 1 k-point) and 26 s (24 k-points, bands at 5 k-points) on 16 vCPUs (Intel Xeon).", "HSE06+SOC single point with band energies (16 atoms, 18 k-points, bands at 1 k-point): 7.9 min on 32 vCPUs (Intel Xeon).", "Together these used 4.4 vCPU-hours."]}}